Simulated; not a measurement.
{"property": "local vibrational modes of a defect", "host": "4H-SiC", "formula": "SiC", "defect": "As on a site of Si paired with an interstitial N", "symbol": "As_Si–N_i", "charge": "0", "space_group_of_the_host": "P6_3mc", "series": ["Local modes of an interstitial N paired with another defect, in 4H-SiC", "Local modes of As_Si–N_i in 4H-SiC, by charge", "Local modes of As_Si–N_i(0) across hosts"], "method": "Every value is calculated by DFT, and not measured, in the plane-wave PAW program VASP 6.6.1, and is in the meta-GGA r²SCAN unless it's under another method's name. The cell has 96 sites, on the lattice of r²SCAN in our DFT code, with one mean-value k-point, a cutoff of 500 eV and the PAW files As_GW, C_GW_new, N_GW_new and Si. Each run began with a rough one in PBEsol. The form and spin that it starts from were the lowest at this charge in HSE06, in a search of many sites, shapes and spins in our DFT code, on an earlier build, in which this charge is stable for some Fermi levels. That leaves out states whose carrier spreads into the host's bands. Such a search misses a lower form in about 4% of cases. r²SCAN relaxed that start, and moved the light atom (N#1) by ±0.02 Å along three axes. The other force constants began as the perfect supercell's in r²SCAN, with guessed springs for new bonds. Those that a local mode needs were then calculated, by further moves along it, until at least 95% of it lay along calculated moves. That analysis is by our own code. To compare methods, the screened hybrid HSE06 and the GGAs PBEsol and RPBE were each set to relax the defect in that cell, and to move it there along the highest of those modes, up to three (only the highest of a degenerate set), allowing for a small change in their shape. All keep that one lattice. Each method's own would change its values. There is no dispersion term, spin–orbit coupling, temperature or zero-point expansion of the lattice.", "lab_check": "For modes of heavier atoms, r²SCAN passed a check against 45 measured lines in semiconductors, with none in an oxide. It found no mode for one. Its harmonic values of the rest were 2.0% off on average and 9% at worst, and its changes between defects in one host were 8% off, with the right sign in 269 of the 270 that were over 3%. HSE06 was about 2% off, and PBEsol and RPBE 3 to 4% too low. Over both H and heavier atoms, 45 isotope shifts were 4.6% off. Most of the measured lines were read in abstracts, reviews and tables, and no mode in a gap of the host's bands was among them.", "known_error": "In 95 defects in oxides, nitrides and other crystals with wide gaps, a cell of about twice this size changed local modes by 0.5% on average and 2.6% at most, but for one that relaxed otherwise. A 2×2×2 k-mesh changed those of about 120 defects by 0.2% on average and 3% at most. Harder PAW files at 950 eV changed 115 defects' modes by 0.5% on average and 7% at most. Moving every atom changed three defects' by at most 0.2%. A mode near a band's edge can count as local in one cell and not in another, and one can be missed if it's weakly localised, above all in a gap, or if it lies mostly on a displaced neighbour. Under 1,000 cm⁻¹ HSE06's values, which come from its forces, are now and then rough. ", "definitions": "A local mode here lies outside the perfect crystal's phonon bands (over 1% above their top, or in a gap and 2.5% clear of them), and has at least 30% of its kinetic energy on the light atoms and their neighbours. The defect's other atoms may have modes of their own, which are given apart, and only where they were calculated and lie over 2% above the bands. The point group is that of the atoms within about 3 Å of the defect, to 0.05 Å. Modes that it makes degenerate are given as one, at their mean, since the cell's shape and its k-points can split them, and can lower the point group too. Wavenumbers are harmonic unless they're called anharmonic, and are for each element's commonest isotope. Whether a mode shows in infrared absorption or Raman scattering isn't calculated. A light atom's force constants and own wavenumbers are with every other atom held, along its three principal axes, and aren't lines of a spectrum. Its quartiles are those of the wavenumbers among which its kinetic energy along that axis is shared once all atoms move. Inside the host's bands these are rough, since they rest mostly on the perfect crystal's force constants, and are no sharp lines. A small v is a vacancy.", "structure_in_r²SCAN": {"shape": "One N lies between the sites, with 1 C at 1.42 Å and 3 Si at 1.65 to 2.02 Å. One As lies on a 4-fold site of Si, with 4 C at 1.88 to 1.94 Å. Those two atoms are 2.50 Å apart. Of the host's other atoms, these have drawn apart: Si–C from 1.89 to 2.72 Å.", "point_group": "C1", "atoms_Å": {"N#1": "0.000 0.000 0.000", "C#2": "-0.277 0.924 -1.039", "Si#3": "-0.227 -1.627 -0.103", "Si#4": "-0.208 0.410 1.928", "Si#5": "1.318 1.510 -0.279", "As#6": "-1.901 1.580 -0.348", "C#7": "1.328 1.481 1.609"}, "largest_force_left_eV/Å": 0.004}, "electrons_in_r²SCAN": {"net_spin_μB": 0, "least_gap_within_one_spin_at_the_k_point_eV": 2.64, "energies_of_other_net_spins_above_it_unrelaxed_eV": {"2 μB": 2.68}}, "top_of_the_host's_phonon_bands_in_r²SCAN": "956 cm⁻¹, from the force constants of a perfect cell of 160 sites. Those lack the long-range field of the longest longitudinal optical waves, which may lie higher, or in a gap. Without that field a gap among the optical bands can also close, and a mode in it then isn't listed.", "local_modes": [{"r²SCAN_wavenumber_cm⁻¹": 1310, "degeneracy": 1, "lies": "37% above the host's phonon bands", "motion": "N#1 moves to and fro between C#2 and Si#3, lengthening one distance as it shortens the other: an asymmetric stretch.", "shares_of_its_kinetic_energy": {"N#1": 0.64, "C#2": 0.29, "Si#3": 0.05}, "moves_for_a_longest_of_1": {"N#1": "0.08 -0.92 0.38", "C#2": "-0.19 0.44 -0.55", "Si#3": "0.03 0.19 0.03"}, "changes_of_bonds_with_those_moves": {"N#1–C#2": 1.62, "N#1–Si#3": -1.07, "N#1–Si#4": -0.17, "N#1–Si#5": 0.73}, "direction_of_N#1's_move": "68° from the c axis", "isotopes_in_r²SCAN": [{"change": "¹⁵N in place of ¹⁴N at N#1", "wavenumber_cm⁻¹": 1282, "shift_cm⁻¹": -28.0}, {"change": "¹³C in place of ¹²C at C#2", "wavenumber_cm⁻¹": 1295, "shift_cm⁻¹": -14.2}], "by_method_cm⁻¹": {"r²SCAN": 1310, "HSE06": 1350, "PBEsol": 1308, "RPBE": 1291}, "methods'_range_as_%_of_their_mean": 4.5}, {"r²SCAN_wavenumber_cm⁻¹": 980, "degeneracy": 1, "lies": "2% above the host's phonon bands, but so near them that the longest longitudinal optical waves, which the cell lacks, may reach it", "shares_of_its_kinetic_energy": {"C#2": 0.29, "N#1": 0.23, "C#7": 0.19, "Si#3": 0.12}, "moves_for_a_longest_of_1": {"N#1": "0.17 0.62 0.53", "C#2": "-0.02 0.16 -0.99", "Si#3": "-0.09 -0.41 -0.07", "Si#5": "0.07 0.12 0.09", "C#7": "-0.21 -0.65 -0.44"}, "changes_of_bonds_with_those_moves": {"N#1–C#2": 0.85, "N#1–Si#3": 1.1, "N#1–Si#4": -0.59, "N#1–Si#5": -0.38}, "direction_of_N#1's_move": "51° from the c axis", "isotopes_in_r²SCAN": [{"change": "¹⁵N in place of ¹⁴N at N#1", "wavenumber_cm⁻¹": 972, "shift_cm⁻¹": -7.3}], "by_method_cm⁻¹": {"r²SCAN": 980, "HSE06": 993, "PBEsol": 963, "RPBE": 964}, "methods'_range_as_%_of_their_mean": 3.1}], "light_atoms_in_r²SCAN": [{"atom": "N#1", "neighbours_Å": {"C#2": 1.417, "Si#3": 1.646, "Si#4": 1.982, "Si#5": 2.024}, "principal_axes": [{"axis": "-0.07 0.96 -0.28", "force_constant_eV/Å²": 63.3, "own_wavenumber_cm⁻¹": 1109, "quartiles_cm⁻¹": [760, 1310, 1310]}, {"axis": "-0.22 -0.29 -0.93", "force_constant_eV/Å²": 23.3, "own_wavenumber_cm⁻¹": 673, "quartiles_cm⁻¹": [500, 550, 860]}, {"axis": "0.97 0.00 -0.23", "force_constant_eV/Å²": 6.65, "own_wavenumber_cm⁻¹": 359, "quartiles_cm⁻¹": [170, 320, 410]}]}], "bonds_by_method_Å": {"N#1–C#2": {"r²SCAN": 1.417, "HSE06": 1.409, "PBEsol": 1.408, "RPBE": 1.419}}, "host_crystal": {"primitive_cell_Å": ["3.0779 0.0000 0.0000", "-1.5390 2.6655 0.0000", "0.0000 0.0000 10.0772"], "supercell_matrices": {"96 sites": [[4, 2, 0], [-2, 2, 0], [1, 2, 1]]}}, "run_times": ["r²SCAN relaxation, force constants and local modes, in VASP, in the small cell (97 atoms): 1,971 s on 16 vCPUs (AMD EPYC).", "HSE06 relaxation and displacements, in VASP, in the small cell (97 atoms): 1,668 s on 32 vCPUs (Intel Xeon).", "PBEsol relaxation and displacements, in VASP, in the small cell (97 atoms): 460 s on 16 vCPUs (AMD EPYC).", "RPBE relaxation and displacements, in VASP, in the small cell (97 atoms): 690 s on 16 vCPUs (AMD EPYC).", "r²SCAN single point at another spin, in VASP, in the small cell (97 atoms): 199 s on 16 vCPUs (AMD EPYC)."]}